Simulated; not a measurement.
{"formula": "Y6BeBr10", "space_group": "P-1", "property": "plasma frequency and Fermi velocity", "method": {"name": "r²SCAN+rVV10", "program": "The DFT code and BoltzTraP2 26.3.1", "known_error": "In our tests on 28 metals, its plasma frequencies missed the measured ones by 13% in the median and were mostly too high, most of all in the magnets Fe and FeSn, at 1.7 and 2.6 times the measured."}, "notes": ["BoltzTraP2 interpolated the bands from 644 irreducible k-points. The sums over the Fermi surface are at 300 K, without spin–orbit coupling. The plasma frequency is Drude's, unscreened. All electrons are taken to have one mean free path λ, which isn't calculated. Correlations that make electrons heavier are left out.", "These are the figures of the magnetic order that is given, and can change much with that order.", "The remaining notes are on the crystal's structure and ground state.", "Without a U, r²SCAN+rVV10 can turn an insulating oxide or halide with moments into a metal.", "r²SCAN+rVV10 can give a metal moments that are too large, or that the real one lacks, and can choose the wrong order."], "structure": {"cell": {"a": 7.033, "b": 8.92, "c": 8.951, "alpha": 108, "beta": 97.11, "gamma": 105.41}, "sites": [["Y", "2i", 0.0273, 0.6959, 0.9058], ["Y", "2i", 0.122, 0.0399, 0.7447], ["Y", "2i", 0.3746, 0.1375, 0.1776], ["Be", "1a", 0, 0, 0], ["Br", "2i", 0.0891, 0.3686, 0.8155], ["Br", "2i", 0.197, 0.7259, 0.6339], ["Br", "2i", 0.2734, 0.0882, 0.4635], ["Br", "2i", 0.3705, 0.4655, 0.275], ["Br", "2i", 0.4495, 0.8126, 0.0926]], "relaxed_in": "r²SCAN+rVV10", "starting_structure": "a guess, made by putting other elements into another crystal's structure, and relaxing or resizing it with learned potentials"}, "values": {"plasma_frequency_eV": 1.57, "rms_fermi_velocity_1e5_m_per_s": 2.53, "resistivity_times_mean_free_path_1e-16_ohm_m2": 54.5, "lowest_plasma_frequency_eV": 1.11, "highest_plasma_frequency_eV": 1.94, "resistivity_times_mean_free_path_along_best_axis_1e-16_ohm_m2": 36.8, "resistivity_times_mean_free_path_along_worst_axis_1e-16_ohm_m2": 102, "spin_polarisation_of_current_percent": -14}, "ground_state": {"method": "r²SCAN+rVV10", "program": "dft", "energy_above_hull_meV_per_atom": 11, "magnetic_order": "ferromagnetic", "kind_of_order_is_decided_in_this_method": false}, "notes_on_the_results": {"notes": ["The plasma frequency is 1.94 eV at 18° from a, 1.55 at 8° from [11−1] and 1.11 at 9° from [111], with a root mean square of 1.57.", "The resistivity times λ is 36.8 × 10⁻¹⁶ Ω m² at 20° from a, 55.3 at 6° from [11−1] and 102 at 11° from [111], with a harmonic mean of 54.5.", "The mean plasma frequency is 1.03 eV for the majority spin and 1.19 eV for the minority spin, which add in squares. In these sums the two spins have 0.25 and 0.19 states per eV and atom, with root-mean-square velocities of 2.19 and 2.92 × 10⁵ m/s. With one relaxation time, the current's spin polarisation is 14%, in favour of the minority spin."]}, "run_times": {"this_property": ["r²SCAN+rVV10 single point with band energies, 5 runs (17 atoms, 200 k-points, spin-polarised): from 59 s to 2.8 min (both of those: bands at 320 k-points) on 16 vCPUs, summing to 9.9 min.", "BoltzTraP2, band interpolation and Boltzmann transport, 3 runs (17 atoms, 6 bands): from 2 s (88 irreducible k-points) to 4 s (644 irreducible k-points) on 4 vCPUs (Intel Xeon), summing to 9 s.", "Together these used 2.6 vCPU-hours."]}}